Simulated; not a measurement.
{"reaction": "Ga(CH3)3 + BH3 → GaH(CH3)2 + BH2CH3", "what": "Exchange of ligands in the gas: CH3 on Ga changes places with H on the B of BH3.", "about": "One reaction of two uncharged molecules in the gas. The first is a precursor for atomic layer or chemical vapour deposition, a fragment of one or the product of its earlier exchanges, and the other a co-reactant, etchant, by-product or radical that it may meet. Such reactions run where doses overlap, and are only analogues of those on a surface. The reaction was listed by rule, so the same pair may react faster in another way, and its molecules may never have been made. Each is taken as a monomer, though some, such as BH3 and many of Al's, dimerise. Formulas show which atoms are joined, and no multiple bonds.", "method": {"program": "PySCF 2.15.1, in Gaussian basis sets with density fitting. Elements beyond Kr have scalar-relativistic core potentials, and lighter ones no relativity.", "search": "The learned potential OrbMol-v2 searched each molecule's shapes, conformers and spins. It sought the path from random guesses with the bonds half made, and by drawing the free molecules together, and followed each saddle down on both sides. Isomers of one complex are taken to interconvert freely.", "structures": "The lowest few forms of each molecule and the lowest path's saddles were relaxed in ωB97X-D3(BJ), in def2-TZVP with def2-SVP on C and H. So were that path's intermediates, and the reactants' complex and the deepest one where the potential binds them by over 34 kJ/mol, in one whole spin. That functional also gave the harmonic vibrations (by finite differences), the dipoles, the Mayer bond orders and the Hirshfeld charges, whose free atoms are spherical, spin-restricted Hartree–Fock ones.", "energies": "Single points on those structures in def2-TZVPD, with no counterpoise correction. ωB97M-V is the main method, and each molecule has the spin that is lowest in it. Open shells are unrestricted, and so is a singlet saddle, pair's complex or molecule with a partly filled d shell, where ωB97X-D3(BJ) finds that lower. Those states were tested for stability only in that functional, from which the others start. The d⁰ molecules of Cr, Ru and Os were tested too, unless a doubt says otherwise, but are taken as open shells only where all four functionals prefer that by 8 kJ/mol or more, since exact exchange favours it. Other singlet molecules are restricted and untested. r²SCAN has no exact exchange, and usually puts barriers too low. Spin–orbit coupling is left out, but for the levels of free O, OH and halogen atoms, which are from separate first-order PBE0 runs in our DFT code.", "CCSD(T)": "On restricted Hartree–Fock orbitals with a frozen core, in def2-TZVPP, plus MP2's change on going to def2-QZVPP. It isn't extrapolated to a complete basis. Transition metals' outer s and p shells, and the d shells of Ga to Br and In to I, are correlated in these valence bases with no counterpoise correction, which overbinds their saddles and complexes (by up to 26 kJ/mol, or 39%, in a few tests in MP2).", "thermal_terms": "Ideal gases at 1 bar, of rigid rotors with unscaled harmonic vibrations, each in one conformer. The entropy of modes under about 100 cm⁻¹ is damped by Grimme's formula. All the methods share these terms.", "rates": "Transition-state theory from the free reactants over each saddle, with Eckart's tunnelling. That is in series with their meeting, as hard spheres 5 Å across, and with the products' parting, by detailed balance with such a meeting (or for a single product, with its falling apart at kT/h). They're forward rates, in the limit of high pressure, with any complex in a steady state. An error of 10 kJ/mol changes one eightfold at 300 °C. The shared entropies' error can be tenfold too, and isn't in the spread."}, "known_errors": ["Against measurements on small molecules, ωB97M-V missed three of our five marks. Its reaction enthalpies are off by 7 kJ/mol on average (8%) in 27 cases with no transition metal, which passed, and by 20 (24%) in 14 with one, which missed. Its 16 rates of abstraction are off threefold on average, which passed. Its 12 other rates are off twentyfold, and their changes between like cases by 106%, which missed. The worst are its only two of transition metals: Ti(NMe2)4 with NH3 is ten million times too slow, for no known reason, and Fe(CO)4 with H2, which changes spin, 20,000 times too fast. Its 20 activation energies are off by 7 kJ/mol (42%), which missed. In that order CCSD(T), which lacks that Ti case, is off by 6%, 16%, elevenfold, eightfold and 21%. Four more cases have no calculated rate. Nearly all the rates are of silanes and germanes, and none is of Mo, W, Ru, Rh or Ir, nor of an exchange between centres, a silylation, an addition to an oxo or a transfer of O.", "In 47 random cases with a rate, most of them small, a separate search from other random starts gave one over ten times higher in 1 (2%), by 300,000 times, and over ten times lower in 2.", "DFT refines only the potential's lowest saddle for a stage, unless that fails. "], "molecules": {"Ga(CH3)3": {"spin": "singlet", "reacting_bonds": ["Ga–C 1.97 Å, order 1.03"], "charges_e": ["Ga +0.52"], "dipole_D": 0.0, "symmetry_number": 6}, "BH3": {"spin": "singlet", "reacting_bonds": ["B–H 1.20 Å, order 0.98"], "charges_e": ["B +0.18"], "dipole_D": 0.0, "symmetry_number": 6}, "GaH(CH3)2": {"spin": "singlet", "reacting_bonds": ["Ga–H 1.58 Å, order 0.94"], "charges_e": ["Ga +0.47"], "dipole_D": 0.68, "symmetry_number": 2}, "BH2CH3": {"spin": "singlet", "reacting_bonds": ["B–C 1.56 Å, order 1.16"], "charges_e": ["B +0.18"], "dipole_D": 0.71, "symmetry_number": 1}}, "reaction_enthalpy_at_298_K_kJ_mol": {"ωB97M-V": -24.5, "PW6B95-D3(BJ)": -25.6, "PBE0-D3(BJ)": -27.1, "r²SCAN-D4": -27.0, "CCSD(T)": -16.3, "range": "10.8 kJ/mol, 45% of their mean size", "signs": "agree"}, "of_which_zero_point_kJ_mol": 1.9, "reaction_entropy_at_298_K_J_mol_K": 20.3, "ωB97M-V_reaction_free_energy_at_1_bar_kJ_mol": {"100 °C": -32.4, "200 °C": -34.9, "300 °C": -37.4, "400 °C": -39.9}, "paths": [{"whole_spin": "singlet", "tries": 64, "path": "The lowest found. A lower one may exist.", "stages": [{"no_barrier": "On the potential the free reactants can fall together into an intermediate with both the old and the new bonds with no barrier. ωB97X-D3(BJ) single points at 25 places on that approach, from +2 to -132 kJ/mol over those molecules in their lowest spins, show none over 4 kJ/mol, though one between two of them wouldn't show, and that functional and basis tend to bind more than ωB97M-V does."}, {"no_barrier": "On the potential the free products can fall together into an intermediate with both the old and the new bonds with no barrier. ωB97X-D3(BJ) single points at 25 places on that approach, from +2 to -111 kJ/mol over those molecules in their lowest spins, show none over 4 kJ/mol, though one between two of them wouldn't show, and that functional and basis tend to bind more than ωB97M-V does."}], "lowest_complexes_found": [{"what": "the products' complex", "enthalpy_over_the_free_reactants_at_298_K_kJ_mol": {"ωB97M-V": -139.0, "PW6B95-D3(BJ)": -149.3, "PBE0-D3(BJ)": -158.8, "r²SCAN-D4": -157.3, "range": "19.8 kJ/mol, 13% of their mean size", "signs": "agree"}, "entropy_at_298_K_J_mol_K": -152.9, "parting": ["Ga–C 3.38 Å, order 0.00", "B–H 1.30 Å, order 0.52"], "forming": ["Ga–H 1.78 Å, order 0.42", "B–C 1.60 Å, order 1.17"], "other_bonds_between_the_two": ["Ga–B 2.22 Å, order 0.32", "Ga–H 1.78 Å, order 0.42"], "charge_on_the_first_reactants_atoms_e": 0.17}, {"what": "an intermediate with both the old and the new bonds", "enthalpy_over_the_free_reactants_at_298_K_kJ_mol": {"ωB97M-V": -109.1, "PW6B95-D3(BJ)": -117.9, "PBE0-D3(BJ)": -127.2, "r²SCAN-D4": -126.8, "range": "18.1 kJ/mol, 15% of their mean size", "signs": "agree"}, "entropy_at_298_K_J_mol_K": -152.9, "parting": ["Ga–C 2.28 Å, order 0.32", "B–H 1.31 Å, order 0.47"], "forming": ["Ga–H 1.73 Å, order 0.46", "B–C 1.68 Å, order 0.88"], "other_bonds_between_the_two": ["Ga–B 2.24 Å, order 0.29"], "charge_on_the_first_reactants_atoms_e": 0.26}]}], "rates": {"no_saddle": "The methods enter only by the reaction's free energy, so their agreement says nothing of the rate's error.", "°C": [100, 200, 300, 400], "log10_rate_constant_cm3_per_molecule_and_s": {"hard spheres": [-9.2, -9.2, -9.1, -9.1]}, "ωB97M-V_log10_chance_per_collision": [0.0, 0.0, 0.0, 0.0], "ωB97M-V_limited_at_300_°C_by": "the reactants' meeting, so this is only a ceiling, and the need to line up can make the real rate far lower"}, "run_times": ["search over shapes, conformers and spins, with the learned potential OrbMol-v2, 4 runs (4 to 13 atoms): 12 to 19 s each on 4 vCPUs (AMD EPYC, Intel Xeon).", "ωB97X-D3(BJ) relaxations and vibrations, and single points in four functionals, in PySCF, 4 runs (4 to 13 atoms): 14 to 341 s each on 4 vCPUs (AMD EPYC, Intel Xeon).", "search for a reaction's path, with the learned potential OrbMol-v2 (17 atoms): 407 s on 16 vCPUs (AMD EPYC).", "ωB97X-D3(BJ) single points along a path, in PySCF, 2 runs (17 atoms): 118 to 151 s each on 8 vCPUs (AMD EPYC).", "ωB97X-D3(BJ) relaxation of a complex, its vibrations, and single points in four functionals, in PySCF, 2 runs (17 atoms): 401 to 444 s each on 8 vCPUs (AMD EPYC).", "CCSD(T) in a triple-zeta basis, and MP2 in that and a quadruple-zeta one, in PySCF, 2 runs (10 to 13 atoms): 109 to 567 s each on 8 vCPUs (Intel Xeon).", "CCSD(T) in a triple-zeta basis, and MP2 in that and a quadruple-zeta one, in PySCF, 2 runs (4 to 7 atoms): 5 to 24 s each on 4 vCPUs (AMD EPYC)."]}